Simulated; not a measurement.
{"property": "nucleation of a metal on a surface: a small cluster, flat against heaped", "metal": "Nb", "atoms": 6, "substrate": "TiN(111), with a full layer of O in the places of the next N", "series": ["Nb clusters on TiN(111), with a full layer of O in the places of the next N, by the number of atoms", "Clusters of 6 atoms on TiN(111), with a full layer of O in the places of the next N, by the metal", "Clusters of 6 Nb atoms, by the substrate"], "slab": "The slab was cut from the bulk crystal, with 7 atomic layers, of which 4 are Ti. The lowest 3 are held at the bulk's places. A held layer of O covers its back. Its cell has 108 atoms. The full, ordered layer is an idealised ending.", "method": "Plane-wave PAW DFT, with a dipole correction, a 3×3 k-mesh and 0.15 eV of Gaussian smearing, from which the energies are extrapolated to none. r²SCAN+rVV10 (cutoff 570 eV) chose the structures. RPBE (510 eV) and PBEsol (510 eV) relaxed those again wherever they give a value, with no wider search. All are on r²SCAN+rVV10's lattice. In the DFT code each final energy had a search for lower electronic states with collinear spins, which doesn't try every magnetic order. There is no spin–orbit, zero-point or thermal term, and no vibrations were calculated. The free atom is in each method's lowest state, which needn't be the real atom's.", "search": "The learned potentials PET-MAD-S v1.6.0 and PET-OMat-S v1.0.0 (with D3) and a third one relaxed 530 random, grown and altered starts, and any that split or came within 4.3 Å of its periodic image was dropped. r²SCAN+rVV10 at 450 eV on a 2×2 k-mesh shifted off Γ began to relax 23 of their low structures, and went on with 5, of which 3 had the full settings. A potential also chose some of the relaxations' steps, but every structure here ends on DFT's own forces (at most 0.06 eV/Å, or 0.08 in the other relaxed methods).", "definitions": "A cluster is heaped if an atom sits on top of others, or stands over 1.2 Å above one and clearly further from the slab, so an upright one counts. Any other is called flat, and can be tilted, puckered or even three-dimensional. Either may be a saddle. One under which a bond of the slab has parted counts apart, as reacted. Reactions, alloying and defects weren't searched for. But for their difference, the energies are of the lower of flat and heaped, and a positive binding is a gain.", "known_errors": "This method missed our own marks against measurements. In r²SCAN+rVV10, dimers' binding on metals had a median error of 47% (0.09 eV; always guessing the measured median gives 34%), too strong in 6 of 14, with the right sign in 10 of 11 changes over 0.1 eV. Lone atoms' binding, nearly all on metals, had a median error of 26% (0.53 eV; always guessing the measured median gives 15%), too strong in 21 of 26, with the right sign in 48 of 62 changes over 0.1 eV. Whether the flat cluster of six is the lower gave the observed wetting in 50 of 59 pairs, and wrongly said 'wets' in 9 and 'does not wet' in 0, while guessing that metals alone are wetted gets 50. No nitride, silica or passivated face was among these. A search of twice the effort from another seed, on 25 random pairs of this sort, ended over 0.1 eV lower for 8 of 129 structures and as much higher for 1 (by at most 1.2 eV, or 11% of that one's binding against free atoms). It found 6 forms that the first hadn't, and missed 3. With a denser mesh (and a metal one layer thicker) or a wider sheet, the binding per atom of 12 clusters of four against free atoms moved by at most 0.09 eV (2%). Heaped less flat moved by at most 0.11 eV (10% of its mean size), but for one case whose new search missed the lowest heap, by 2.0 eV.", "doubts": ["Some of these results are doubtful; see the notes after them."], "energies_eV": {"heaped less flat, for the whole cluster (positive if flat is lower)": {"r²SCAN+rVV10": -1.38, "RPBE": -1.73, "PBEsol": -2.09}, "binding per atom, against lone adatoms": {"r²SCAN+rVV10": 0.05, "RPBE": 0.01, "PBEsol": -0.13}, "binding of the last atom, against a lone adatom": {"r²SCAN+rVV10": 0.74, "PBEsol": 0.65}, "energy per atom over the bulk metal": {"r²SCAN+rVV10": 1.76, "RPBE": 1.66, "PBEsol": 1.72}, "binding per atom, against free atoms": {"r²SCAN+rVV10": 5.0, "RPBE": 4.72, "PBEsol": 5.98}, "binding against two clusters, of 3 and 3 atoms": {"r²SCAN+rVV10": 1.36, "PBEsol": 0.5}}, "agreement_on_the_sign": {"heaped less flat, for the whole cluster (positive if flat is lower)": "all 3 methods agree", "binding per atom, against lone adatoms": "the methods disagree"}, "structures_in_r²SCAN+rVV10": {"surface_cell_ang": [[10.35, 0.0], [-5.17, 8.96]], "flat": {"shape": "planar", "raised_atoms": 0, "distances_between_neighbours_ang": [2.32, 2.32, 2.5, 2.5, 2.52, 2.52, 2.71, 2.94, 2.94], "each_atom's_nearest_in_the_slab_ang": ["O 2.20, O 2.24", "O 2.19, O 2.25", "O 2.13", "O 2.04", "O 2.13", "O 2.05"], "heights_over_the_clean_slab's_highest_atom_but_H_ang": [1.79, 1.79, 2.21, 2.1, 2.19, 2.09], "largest_move_of_a_slab_atom_but_H_ang": 0.22, "bader_charge_e": 3.24, "atoms'_Hirshfeld_moments_muB": [-0.1, 0.1, 0.1, -0.7, -0.1, 0.6], "moment_of_the_cell_muB": -0.1, "work_function_eV": 3.6, "binding_within_the_cluster_lifted_off_and_frozen_eV": 18.27, "binding_of_that_frozen_cluster_to_the_slab_eV": 10.36, "distance_to_its_periodic_image_ang": 5.4, "atoms_from_its_middle_ang": ["Nb 1.29 0.41 -0.24", "Nb -1.29 -0.41 -0.23", "Nb 0.27 -2.32 0.18", "Nb 2.52 -1.77 0.07", "Nb -0.27 2.31 0.16", "Nb -2.52 1.77 0.06"], "nearest_slab_atoms_ang": ["O 2.64 -1.56 -1.96", "O -2.63 1.53 -1.97", "O -0.03 2.94 -1.86", "O 0.03 -2.95 -1.84", "O 0.00 -0.01 -1.96", "O 2.49 1.39 -1.86", "O -2.48 -1.41 -1.85", "Ti -1.73 0.01 -3.12", "Ti 0.87 1.52 -3.08", "O 2.59 -4.47 -1.98"]}, "heaped": {"shape": "three-dimensional", "raised_atoms": 2, "distances_between_neighbours_ang": [2.23, 2.59, 2.59, 2.6, 2.67, 2.76, 2.82, 2.83, 2.85, 2.85, 2.88, 2.88], "each_atom's_nearest_in_the_slab_ang": ["O 3.89", "O 2.22, O 2.22, O 2.32", "O 2.22, O 2.22, O 2.32", "O 2.05, O 2.05, O 2.20", "O 3.87", "O 2.18, O 2.36, O 2.36"], "heights_over_the_clean_slab's_highest_atom_but_H_ang": [3.72, 1.6, 1.6, 1.28, 3.91, 1.69], "largest_move_of_a_slab_atom_but_H_ang": 0.27, "bader_charge_e": 3.55, "atoms'_Hirshfeld_moments_muB": [0.0, 0.0, 0.0, 0.0, 0.0, 0.0], "moment_of_the_cell_muB": 0.0, "work_function_eV": 3.13, "binding_within_the_cluster_lifted_off_and_frozen_eV": 20.39, "binding_of_that_frozen_cluster_to_the_slab_eV": 9.62, "distance_to_its_periodic_image_ang": 5.7, "atoms_from_its_middle_ang": ["Nb -1.24 0.00 1.42", "Nb 0.14 -1.38 -0.70", "Nb 0.14 1.38 -0.70", "Nb -2.34 0.00 -1.02", "Nb 0.98 0.00 1.61", "Nb 2.33 0.00 -0.61"], "nearest_slab_atoms_ang": ["O -1.71 1.64 -2.08", "O -1.71 -1.64 -2.08", "O 0.91 0.00 -2.26", "O -4.27 0.00 -2.09", "O 0.81 -2.92 -2.15", "O 0.81 2.92 -2.15", "O 3.39 -1.40 -2.18", "O 3.39 1.41 -2.18", "Ti -0.96 0.00 -3.30", "Ti -3.48 1.55 -3.29", "Ti -3.48 -1.55 -3.29", "Ti 1.75 -1.54 -3.38", "Ti 1.75 1.54 -3.38", "Ti -0.91 -3.04 -3.29", "Ti -0.91 3.05 -3.29", "Ti 4.41 0.00 -3.23"]}}, "lone_adatom": {"binding_against_the_free_atom_eV": {"r²SCAN+rVV10": 4.95, "RPBE": 4.71, "PBEsol": 6.11}, "in_r²SCAN+rVV10": {"each_atom's_nearest_in_the_slab_ang": ["O 2.00, O 2.00, O 2.00"], "heights_over_the_clean_slab's_highest_atom_but_H_ang": [1.01], "largest_move_of_a_slab_atom_but_H_ang": 0.24, "bader_charge_e": 1.42, "atoms'_Hirshfeld_moments_muB": [0.0], "moment_of_the_cell_muB": 0.0, "work_function_eV": 4.11}}, "free_atom's_unpaired_electrons": {"r²SCAN+rVV10": 5.0, "RPBE": 5.0, "PBEsol": 5.0}, "bulk_metal_cohesive_energy_eV": {"r²SCAN+rVV10": 6.76, "RPBE": 6.39, "PBEsol": 7.7}, "clean_slab_in_r²SCAN+rVV10": {"work_function_eV": 5.64}, "other_runs": "Those of the lone adatom, the clean slab and the other references are in this pair's record of two atoms, and each smaller cluster's in its own.", "notes_on_the_results": {"doubts": ["With 2 Nb, a flat structure that was about 0.9 eV lower on the rough settings didn't keep that form as it was relaxed further. So the flat one that is left lies high, and the energies that would rest on it are left out.", "With 5 and 6 Nb a learned potential gave a lower structure that came too near its periodic image, such as an endless chain, so a larger cell may hold a lower and longer shape.", "With 2, 3 and 4 Nb a reacted structure lies lower in r²SCAN+rVV10, so the intact ones that the energies use are only metastable.", "The program questioned the state or energy of the free atom in PBEsol (fractionally_occupied_shell)."]}, "run_times": ["relaxations with a learned potential, and not DFT, 5 runs (114 atoms): 2 to 25 s each on one shared H100.", "search for a cluster's structures on the learned potential PET-MAD-S v1.6.0 (114 atoms): 958 s on 8 vCPUs (AMD EPYC).", "search for a cluster's structures on the learned potential PET-OMat-S v1.0.0 (114 atoms): 633 s on 8 vCPUs (AMD EPYC).", "r²SCAN+rVV10 points of a first look at a cluster, in the DFT code, 12 runs (114 atoms): 10 to 19 s each on one H100.", "r²SCAN+rVV10 points of a first look at a cluster (first steps chosen on PET-MAD-S v1.6.0, corrected to them), in the DFT code, 6 runs (114 atoms): 17 to 25 s each on one H100.", "r²SCAN+rVV10 points of a first look at a cluster (first steps chosen on PET-OMat-S v1.0.0, corrected to them), in the DFT code, 5 runs (114 atoms): 16 to 25 s each on one H100.", "r²SCAN+rVV10 points that relax a cluster (first steps chosen on PET-OMat-S v1.0.0, corrected to them), in the DFT code, 2 runs (114 atoms): 16 to 20 s each on one H100.", "r²SCAN+rVV10 points that relax a cluster, with the search for lower states, in the DFT code (114 atoms): 191 s on one H100.", "r²SCAN+rVV10 points that relax a cluster, with the search for lower states (first steps chosen on PET-OMat-S v1.0.0, corrected to them), in the DFT code, 2 runs (114 atoms): 66 to 295 s each on one H100.", "RPBE points that relax a cluster, with the search for lower states, in the DFT code (114 atoms): 56 s on one H100.", "PBEsol points that relax a cluster, with the search for lower states, in the DFT code (114 atoms): 63 s on one H100.", "r²SCAN+rVV10 single points of a cluster lifted off its slab, with the search for lower states, in the DFT code, 2 runs (6 atoms): 12 to 23 s each on one H100.", "RPBE points that relax a cluster, with the search for lower states (first steps chosen on PET-OMat-S v1.0.0, corrected to them), in the DFT code (114 atoms): 53 s on one H100.", "PBEsol points that relax a cluster, with the search for lower states (first steps chosen on PET-OMat-S v1.0.0, corrected to them), in the DFT code (114 atoms): 55 s on one H100."]}